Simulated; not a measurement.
{"formula": "EuAl2Br8", "space_group": "P2/c", "property": "magnetic ground state among collinear orders", "method": {"name": "r²SCAN+rVV10", "program": "dft", "known_error": "On compounds whose moments are Eu's in our tests, it told rightly whether a magnet has a net moment or is an antiferromagnet in 40 of 65, gave a net moment to 25 of the 51 antiferromagnets, and gave moments to all 6 that have no magnetic order. Its competing phases and elements may have used any of our builds. Put on one zero, their energies agreed within 0.13 meV per atom in nine of ten, but about one magnetic run in fifty ended in another state."}, "notes": ["The moments are spins alone, and a site's is that within a sphere whose radius is about 0.4 of its atom's shortest bond.", "r²SCAN can make the volume of a compound of divalent Eu 5% too small.", "r²SCAN puts europium's filled 4f states too high, so the real gap may be much wider than r²SCAN's."], "caution": "Some of these results are doubtful; see the notes after them.", "structure": {"cell": {"a": 7.584, "b": 7.328, "c": 13.067, "beta": 99.01}, "sites": [["Eu", "2e", 0, 0.1363, 0.25], ["Al", "4g", 0.186, 0.2706, 0.9356], ["Br", "4g", 0.1091, 0.1887, 0.6111], ["Br", "4g", 0.2458, 0.4479, 0.3697], ["Br", "4g", 0.266, 0.2969, 0.1133], ["Br", "4g", 0.3509, 0.0452, 0.8698]], "relaxed_in": "r²SCAN+rVV10", "starting_structure": "a guess, made by putting other elements into another crystal's structure, and relaxing or resizing it with learned potentials"}, "values": {"magnetic_order": "ferromagnetic", "kind_of_order_is_decided_in_this_method": false, "net_moment_μB_per_formula_unit": 7.0, "magnetisation_T": 0.23, "site_moments_μB": {"Eu": 6.93}, "list_of_orders": [{"order": "parallel spins", "energy_meV_per_magnetic_atom": 0}, {"order": "spins opposed in none of the Eu–Eu pairs at 6.83 Å, none at 7.33 Å and all at 7.58 Å", "energy_meV_per_magnetic_atom": 0.0}, {"order": "spins opposed in half of the Eu–Eu pairs at 6.83 Å, none at 7.33 Å and none at 7.58 Å", "energy_meV_per_magnetic_atom": 0.0}, {"order": "spins opposed in half of the Eu–Eu pairs at 6.83 Å, none at 7.33 Å and all at 7.58 Å", "energy_meV_per_magnetic_atom": 0.1}, {"order": "spins opposed in all of the Eu–Eu pairs at 6.83 Å, none at 7.33 Å and all at 7.58 Å", "energy_meV_per_magnetic_atom": 0.1}]}, "ground_state": {"method": "r²SCAN+rVV10", "program": "dft", "energy_above_hull_meV_per_atom": 0}, "notes_on_the_results": {"notes": ["By their coarse meshes of k-points, the list's energies can be several meV off.", "The lowest orders that were compared lie within 1 meV per magnetic atom of each other, so in this method the crystal would order only below about 10 K, if at all, unless other pairs of spins couple more strongly.", "The magnetic order is undecided, since the lowest states are too close to rank with confidence. One of them has opposed spins and no net moment, and the values are for another.", "This is the lowest state found from 17 collinear starts. The list's distances and energies, per Eu, are from rougher runs with fewer k-points, on the structure relaxed from parallel spins. The gap depends on the order: in r²SCAN+rVV10 and on the same k-points, another state, with opposed spins and no net moment, has a gap that is 0.07 eV wider. The list leaves out further states, from +0.1 up."]}}